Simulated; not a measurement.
{"property": "segregation of a dopant, solute or vacancy to a planar fault", "host": "GaP", "host_structure": "zinc-blende", "fault": "coherent twin boundary on (1 1 1)", "guest": "Tl on a site of Ga, neutral", "series": ["Guests on sites of Ga at the coherent twin boundary on (1 1 1) in zinc-blende GaP"], "definition": "A segregation energy is that of the cell with the guest at a site, less that with it at the reference, 8.3 Å from the fault's middle. A negative one means that the fault binds the guest. The twin is a rotated one, which keeps the crystal's polarity. The record is for this charge alone, which needn't be the stable one.", "method": "r²SCAN in VASP 6.6.1, with plane waves and PAW, in a fixed periodic cell of 288 sites, in which the faults lie 19 Å apart and the guest 13.4 Å from its images. The learned potential PET-MAD, which knows no charge, relaxed 24 starts, with the guest or its neighbours pushed off each site. r²SCAN relaxed every atom, from each ideal site, shaken and without symmetry. It took the PAW files P, Ga and Tl_d, and our own optimiser moved the atoms. Any Bader charges are critic2's, on VASP's grid, and any moments are within the PAW spheres. The plane waves had a cutoff of 350 eV, with Gaussian smearing of 0.01 eV, and energies are taken to zero width. The k-mesh was 2×2×1, shifted off Γ. Each final structure was run with and without spin, unless it had closed shells and a gap of over 0.4 eV, and the lower state kept. HSE06 and PBEsol repeated the main sites as single points on r²SCAN's structures, at 350 and 350 eV. The structures were scaled by 1.001 for PBEsol, which brings the pure host to that functional's own volume. HSE06 began from r²SCAN's spin, at the one k-point (¼, ¼, ¼) and with a coarser grid for the orbitals, and its energies add r²SCAN's change from those to its own mesh and grid. There is no spin–orbit coupling, and no vibration or temperature. Neighbours are listed out to 2.89 Å, or to 1.22 times the nearest one's distance if that is more. The clean fault's and the perfect crystal's values are from smaller cells, with their own meshes and cutoffs.", "known_errors": "No segregation energy has been checked against a measurement. Wider or longer cells moved ten guests' energies by 0.003 eV (3%) on average, and at most by 0.019. A search with about three times the starts, and harder shakes, changed one of 32 cases drawn at random by over 0.01 eV: an interstitial H, by 0.08. None of those guests had a lone pair. Any checks and tests that are quoted were made in another program, our DFT code, on like cells. On 33 cases in semiconductors, the two programs' segregation energies differed on average by 0.005 eV (2%) in r²SCAN and 0.004 (2%) in HSE06, and at most by 0.04 of 1.5 eV.", "segregation_energy_on_the_site_nearest_the_fault's_middle_eV": {"r2SCAN": -0.037, "HSE06": -0.033, "PBEsol": -0.03}, "agreement": "The methods agree on the sign. They span 0.007, or 21% of their mean size.", "sites": [{"height_ang": -1.19, "segregation_energy_eV": {"r2SCAN": -0.037, "HSE06": -0.033, "PBEsol": -0.03}, "r2SCAN": {"without_the_guest": {"stacking": "hexagonal", "neighbours_ang": "3 P at 2.369, 1 P at 2.378"}, "neighbours_ang": "3 P at 2.544, 1 P at 2.550", "move_off_the_site_ang": 0.01, "bader_charge_e": 0.5, "gap_on_a_mesh_that_misses_the_band_edges_eV": 2.05}}, {"height_ang": 1.98, "segregation_energy_eV": {"r2SCAN": -0.005, "HSE06": -0.003, "PBEsol": -0.001}, "r2SCAN": {"without_the_guest": {"stacking": "cubic", "neighbours_ang": "4 P at 2.368"}, "neighbours_ang": "1 P at 2.538, 3 P at 2.545", "move_off_the_site_ang": 0.01, "bader_charge_e": 0.5, "gap_on_a_mesh_that_misses_the_band_edges_eV": 2.04}}, {"height_ang": -4.35, "segregation_energy_eV": {"r2SCAN": 0.005}, "r2SCAN": {"without_the_guest": {"stacking": "cubic", "neighbours_ang": "4 P at 2.367"}, "neighbours_ang": "4 P at 2.539", "move_off_the_site_ang": 0.01, "bader_charge_e": 0.5, "gap_on_a_mesh_that_misses_the_band_edges_eV": 2.06}}, {"height_ang": 5.13, "segregation_energy_eV": {"r2SCAN": 0.001}, "r2SCAN": {"without_the_guest": {"stacking": "cubic", "neighbours_ang": "4 P at 2.367"}, "neighbours_ang": "4 P at 2.540", "move_off_the_site_ang": 0.01, "bader_charge_e": 0.5, "gap_on_a_mesh_that_misses_the_band_edges_eV": 2.05}}, {"height_ang": -7.5, "segregation_energy_eV": {"r2SCAN": 0.0}, "r2SCAN": {"without_the_guest": {"stacking": "cubic", "neighbours_ang": "4 P at 2.367"}, "neighbours_ang": "4 P at 2.540", "move_off_the_site_ang": 0.0, "bader_charge_e": 0.5, "gap_on_a_mesh_that_misses_the_band_edges_eV": 2.06}}, {"height_ang": 8.29, "role": "the reference", "stands_at_eV": 0.0, "r2SCAN": {"without_the_guest": {"stacking": "cubic", "neighbours_ang": "4 P at 2.367"}, "neighbours_ang": "4 P at 2.540", "move_off_the_site_ang": 0.0, "bader_charge_e": 0.5, "gap_on_a_mesh_that_misses_the_band_edges_eV": 2.06}}], "change_in_the_fault's_energy_for_each_percent_of_those_sites_mJ_per_m2": {"about": "It's an estimate for dilute guests spread at random, with no segregation. One part sums the energies on the 4 atomic planes of Ga nearest the fault, and is uncertain by about 0.2, from the reference alone. The other is from the fault's own stress, as each per cent changes the lattice by +0.094%, taken as alike along all axes.", "r2SCAN": -0.1, "its_parts": {"from_the_sites": -0.5, "from_the_lattice": 0.4}}, "relaxation_volume_at_the_reference_from_the_cell's_pressure_r2SCAN_ang3": 11.5, "clean_fault_r2SCAN": {"energy_mJ_per_m2": 20.4, "expansion_along_the_normal_ang": 0.013, "volume_for_each_site_ang3": 20.43}, "perfect_crystal_r2SCAN": {"space_group": "F-43m (216)", "unstrained_cell_to_which_the_indices_refer": {"a_ang": 5.466, "b_ang": 5.466, "c_ang": 5.466, "alpha": 90.0, "beta": 90.0, "gamma": 90.0}, "bulk_modulus_at_fixed_shape_and_sites_GPa": 91, "unstrained_gap_on_its_own_denser_mesh_eV": 1.9}, "structures_r2SCAN": {"about": "The atoms are those nearest the guest, in Å from it, with z along the fault's normal.", "cell_ang": [[11.596, -6.695, 0.0], [0.0, 13.39, 0.0], [0.0, 0.0, 37.899]], "at_a_height_of_-1.19_ang": ["Tl 0.000 0.000 0.000", "P 2.073 1.197 -0.861", "P 0.000 -2.393 -0.861", "P -2.073 1.197 -0.861", "P 0.000 0.000 2.550", "Ga 1.961 3.382 -0.008", "Ga -1.949 -3.388 -0.008", "Ga 1.950 -3.388 -0.008", "Ga -3.909 0.007 -0.008", "Ga -1.960 3.382 -0.008", "Ga 3.910 0.007 -0.008", "Ga 1.955 1.128 3.205", "Ga 0.000 -2.258 3.205", "Ga -1.955 1.129 3.205", "Ga 1.957 1.130 -3.208", "Ga 0.000 -2.260 -3.208", "Ga -1.957 1.130 -3.208"], "at_the_reference": ["Tl 0.000 0.000 0.000", "P 2.072 1.196 -0.852", "P 0.000 -2.393 -0.852", "P -2.073 1.197 -0.852", "P 0.000 -0.001 2.542", "Ga -1.951 -3.387 -0.004", "Ga -1.957 3.383 -0.004", "Ga 1.957 3.383 -0.004", "Ga 3.909 0.003 -0.004", "Ga 1.951 -3.387 -0.004", "Ga -3.908 0.003 -0.004", "Ga -1.955 -1.129 3.197", "Ga 0.000 2.257 3.196", "Ga 1.955 -1.129 3.197", "Ga 1.957 1.131 -3.199", "Ga 0.000 -2.260 -3.199", "Ga -1.958 1.131 -3.199"]}, "run_times": ["r²SCAN relaxation of the perfect crystal, in VASP (2 atoms): 101 s on 16 vCPUs (AMD EPYC).", "r²SCAN relaxation of a fault, with single points of it and of the perfect crystal, in VASP (24 atoms): 534 s on 32 vCPUs (AMD EPYC).", "a search of a guest's sites and forms on the learned potential PET-MAD (288 atoms): 158 s on 16 vCPUs (AMD EPYC).", "r²SCAN runs of the wide cell without a guest, in VASP, 2 runs (288 atoms): 1,139 to 5,786 s each on 32 vCPUs (AMD EPYC).", "r²SCAN relaxation and single point of a guest at one site, in VASP, 6 runs (288 atoms): 3,036 to 6,483 s each on 32 vCPUs (AMD EPYC, Intel Xeon).", "HSE06 single points on r²SCAN's structures, in VASP, 3 runs (288 atoms): 6,149 to 8,502 s each on 32 vCPUs (AMD EPYC, Intel Xeon).", "PBEsol search for the perfect crystal's volume, in VASP (2 atoms): 11 s on 16 vCPUs (AMD EPYC).", "PBEsol single points on r²SCAN's structures, in VASP, 3 runs (288 atoms): 566 to 635 s each on 32 vCPUs (AMD EPYC, Intel Xeon)."]}